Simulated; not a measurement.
{"property": "binding of a point defect to a dislocation", "host": "Ta", "host_structure": "bcc", "dislocation": "⟨100⟩ edge dislocation", "burgers_vector": "⟨100⟩, 3.28 Å long", "line": "⟨011⟩", "glide_plane": "{011}", "defect": "Ta vacancy", "series": ["Substitutes for Ta, and its vacancy, at the ⟨100⟩ edge dislocation in Ta, by defect", "Ta vacancy at the dislocations of Ta, by dislocation", "A vacancy at the ⟨100⟩ edge dislocation in bcc elements, by host"], "definition": "The defect's energy in the perfect crystal less that at its best place found at the core, each over the same cell without it, so that a positive value means attraction. The defect is defined by the atoms added and removed, and may take any shape.", "cell": "A periodic cell of 408 atoms, 9.3 Å long along the line, has two straight dislocations of opposite sign. Each lies 19 Å from the nearest other, and the cell was strained to cancel its mean normal stresses across the line, which leaves shear stresses of up to 0.1 GPa. One dislocation takes the defect.", "method": "Plane-wave PAW DFT in our DFT code, at 0 K, with no vibrations or spin–orbit coupling. Every run has a cutoff of 330 eV (the middle of its fade, and below the program's default for many elements), with our DFT code's larger frozen core for Ta, and Gaussian smearing of 0.25 eV. PBEsol relaxed the structures, at its own lattice. The values in r²SCAN and RPBE are single points on those, scaled to each one's own volume. Each supercell's energy follows our DFT code's search for lower electronic states, magnetic ones included. The reference is a perfect supercell of 252 atoms with the same length along the line. Forces are under 0.02 eV/Å, with the atoms over 11 Å across the line from the defect held, on a 1×1×2 k-mesh that is shifted by a quarter step. Half-shifted meshes of 2×2×7 and 3×3×7 in the two cells, run from the same moments with no new search, change PBEsol's binding by +0.03 eV, which is added to each method's value. They also decide between places within 0.08 eV.", "search": "At the core the learned potential PET-MAD made 47 relaxations, from unlike sites and from random leaps. DFT relaxed 4 structures: the lowest of those and some sites picked for their strain or bonding. The perfect crystal was searched likewise, with 1 in DFT.", "known_errors": "This kind of calculation narrowly missed its check against measurements. r²SCAN gave 9 of 13 bindings within a factor of 1.5 (median error 18%), while H in Al, N in Fe, O in Ta and Ag in Al were 36 to 70% too weak. Differences between like cases had 13 of 16 signs right, but a median error of 53%, where 50% was allowed. That covers only the hosts Al, Fe, Ni, Cu, Ag, Ta and W. In a test with embedded-atom potentials, this cell bound a vacancy 25% more strongly in W and 1% more strongly in Fe than a cell over twice as wide. In 5 DFT repeats, a line at least half as long again changed the binding by 0.015 eV (3%) on average. In 11 random cases, a search twice as wide and from another seed changed none by over 0.03 eV (3%). On nine bindings in Al, Cu, Mo and W, eight of them in smaller cells, r²SCAN in VASP differed by 0.012 eV (2%) on average, and by at most 0.035 eV (9%). On 27 in Al, Nb and Ta it differed by 0.029 eV (4%) on average, and most for Fe, whose moments differed too: by 0.12 eV (14%) in Ta, and by 0.23 eV in Nb, where our DFT code found no binding. In 58 tests of r²SCAN, PBEsol and RPBE on small cells, these settings gave forces within 0.5% of those at 600 eV with the default cores.", "binding_energy_eV": {"PBEsol": 2.7, "r²SCAN": 2.67, "RPBE": 2.43}, "agreement": "All find attraction. They span 0.27 eV, or 10% of their mean size.", "by_place": {"about": "PBEsol's binding at each unlike place that it relaxed, on the relaxations' mesh, plus the finer meshes' change of the best place's binding. So the other rows can be 0.1 eV off. A vacancy that hopped has no volume here.", "columns": ["x from the core's middle (Å)", "y", "the clean site's volume (% over the crystal's)", "nearest atoms", "binding (eV)"], "rows": [[-1.0, -0.9, null, "9 Ta at 1.98–2.92 Å from the defect's middle", 2.7], [0.3, -1.1, null, "9 Ta at 2.29–2.85 Å from the defect's middle", 2.65], [0.3, -1.1, -9.6, "9 Ta at 2.29–2.85 Å from the defect's middle", 2.65], [-13.6, -0.2, 0.0, "9 Ta at 2.67–3.33 Å from the defect's middle", -0.02, "between the dislocations"]]}, "structures_in_PBEsol": {"about": "Of the main states. Atoms are given in Å from the middle of the defect, with z along the line, and at the core y normal to {011}. The crystal's nearest neighbours are 2.84 Å apart.", "clean_core": {"atoms_unlike_the_crystal's_by_common_neighbour_analysis_in_4.64_ang_of_line": {"other": 10}}, "at_the_core": {"ang_from_the_core's_middle": 1.4, "side": "the extra half-plane's (compressed)", "nearest_atoms": "9 Ta at 1.98–2.92 Å from the defect's middle", "moment_added_to_the_cell_muB": 0.0, "atoms": ["Ta -0.03 1.98 0.00", "Ta 1.19 -0.21 2.11", "Ta 1.19 -0.21 -2.12", "Ta -1.51 -2.01 0.00", "Ta 2.65 0.13 0.00", "Ta -1.38 0.35 2.24", "Ta -1.38 0.35 -2.24", "Ta 1.34 -2.39 0.00", "Ta -2.88 0.50 0.00", "Ta -0.20 -2.47 2.38", "Ta -0.20 -2.47 -2.38", "Ta 1.80 2.36 2.45", "Ta 1.80 2.36 -2.45"]}, "in_the_perfect_crystal": {"nearest_atoms": "8 Ta at 2.68–2.71 Å from the defect's middle", "ang_off_its_site": 0.0, "host_atoms_that_moved_over_0.3_bonds": 0, "moment_added_to_the_cell_muB": 0.0, "atoms": ["Ta 1.55 2.19 0.00", "Ta -1.55 -2.19 0.00", "Ta -1.56 2.19 0.00", "Ta 1.56 -2.19 0.00", "Ta 1.56 0.00 -2.22", "Ta -1.56 0.00 2.22", "Ta -1.56 0.00 -2.22", "Ta 1.56 0.00 2.22", "Ta 0.00 -2.37 -2.38", "Ta 0.00 2.37 2.38", "Ta -3.36 0.00 0.00", "Ta 3.36 0.00 0.00", "Ta 0.00 -2.37 2.38", "Ta 0.00 2.37 -2.38"]}}, "run_times": ["PBEsol relaxation of the host alone in the dipole's cell, with a search for lower electronic states, in our DFT code (408 atoms): 94 s on one H100.", "a search of a defect's sites and shapes, with the learned potential PET-MAD, 2 runs (252 to 408 atoms): 107 to 233 s each on 16 vCPUs (AMD EPYC).", "PBEsol relaxation of the defect in the dipole's cell, with a search for lower electronic states, in our DFT code, 4 runs (407 atoms): 87 to 100 s each on one H100.", "PBEsol single point of the host alone in the dipole's cell, on a finer mesh, in our DFT code (408 atoms): 31 s on one H100.", "PBEsol single point of the defect in the dipole's cell, on a finer mesh, in our DFT code, 3 runs (407 atoms): 31 to 36 s each on one H100.", "r²SCAN single point of the defect in the dipole's cell, with a search for lower electronic states, in our DFT code (407 atoms): 132 s on one H100.", "r²SCAN single point of the host alone in the dipole's cell, with a search for lower electronic states, in our DFT code (408 atoms): 131 s on one H100.", "RPBE single point of the defect in the dipole's cell, with a search for lower electronic states, in our DFT code (407 atoms): 71 s on one H100.", "RPBE single point of the host alone in the dipole's cell, with a search for lower electronic states, in our DFT code (408 atoms): 87 s on one H100.", "PBEsol relaxation of the host alone in the perfect supercell, with a search for lower electronic states, in our DFT code (252 atoms): 33 s on one H100.", "PBEsol relaxation of the defect in the perfect supercell, with a search for lower electronic states, in our DFT code (251 atoms): 44 s on one H100.", "PBEsol single point of the host alone in the perfect supercell, on a finer mesh, in our DFT code (252 atoms): 27 s on one H100.", "PBEsol single point of the defect in the perfect supercell, on a finer mesh, in our DFT code (251 atoms): 26 s on one H100.", "r²SCAN single point of the defect in the perfect supercell, with a search for lower electronic states, in our DFT code (251 atoms): 57 s on one H100.", "r²SCAN single point of the host alone in the perfect supercell, with a search for lower electronic states, in our DFT code (252 atoms): 57 s on one H100.", "RPBE single point of the defect in the perfect supercell, with a search for lower electronic states, in our DFT code (251 atoms): 34 s on one H100.", "RPBE single point of the host alone in the perfect supercell, with a search for lower electronic states, in our DFT code (252 atoms): 38 s on one H100."]}